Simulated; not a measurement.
{"formula": "YSiTe3", "space_group": "P-31m", "property": "Seebeck coefficient against doping and temperature", "of": {"carriers": "holes"}, "method": {"name": "Boltzmann equation at a constant relaxation time, on r²SCAN's bands with spin–orbit coupling and without rVV10", "program": "The DFT code and BoltzTraP2 26.3.1", "known_error": "In our tests on 18 doped crystals with gaps under 1 eV in r²SCAN, it missed 76 measured coefficients by 24 μV/K in the median, and nine in ten by under 100."}, "notes": ["BoltzTraP2 interpolated the bands from 189 k-points that symmetry leaves distinct, and misses further points near the edges by about 1 meV.", "Each mass is that of one parabolic band with as many holes and the same conductivity or Seebeck coefficient. Those are of the holes alone, and count the undoped crystal's own among them.", "The values without an axis are for grains of all orientations side by side.", "While one sign of carrier conducts, the coefficient depends on how the relaxation time changes with energy, and not on its length. The second set of values has scattering in proportion to the density of states, which in doped crystals missed measurements by more, nearly always falling short, and sometimes had the wrong sign.", "Doping only moves the Fermi level in the static crystal's bands, which is crude at 10²¹ per cm³. Phonon drag and polarons are left out, and whether the crystal can be so doped or so heated isn't calculated.", "The remaining notes are on the crystal's structure and ground state.", "Without spin–orbit coupling, a narrow gap in r²SCAN+rVV10 of a compound of Sb, Te, Hg or Tl can be too wide as well as too narrow.", "With spin–orbit coupling a gap in r²SCAN+rVV10 is usually too narrow, so it needn't be nearer the real one than the gap without."], "caution": "Some of these results are doubtful; see the notes after them.", "values": {"net_doping_per_cm3": [1e+18, 1e+19, 1e+20, 1e+21], "seebeck_coefficient_microvolt_per_K": {"300 K": [504, 309, 137, 55], "600 K": [612, 415, 228, 89], "900 K": [312, 470, 284, 113]}, "seebeck_coefficient_with_scattering_by_density_of_states_microvolt_per_K": {"300 K": [435, 244, 83, -4], "600 K": [533, 337, 150, 24], "900 K": [223, 389, 204, 49]}, "seebeck_coefficient_by_axis_microvolt_per_K": {"a": {"300 K": [501, 307, 135, 46], "600 K": [606, 409, 222, 80], "900 K": [202, 459, 276, 107]}, "c": {"300 K": [510, 314, 140, 73], "600 K": [626, 428, 242, 104], "900 K": [627, 492, 299, 124]}}, "conductivity_over_relaxation_time_1e18_per_ohm_m_s": {"300 K": [0.044, 0.44, 4.2, 28], "600 K": [0.037, 0.37, 3.6, 26], "900 K": [0.051, 0.3, 2.9, 22]}, "conductivity_over_relaxation_time_by_axis_1e18_per_ohm_m_s": {"a": {"300 K": [0.047, 0.47, 4.4, 27], "600 K": [0.039, 0.39, 3.7, 24], "900 K": [0.057, 0.3, 2.9, 21]}, "c": {"300 K": [0.038, 0.38, 3.7, 30], "600 K": [0.035, 0.35, 3.4, 28], "900 K": [0.04, 0.3, 2.9, 25]}}, "undoped_seebeck_coefficient_microvolt_per_K": {"600 K": -124, "900 K": -116}, "undoped_seebeck_coefficient_with_scattering_by_density_of_states_microvolt_per_K": {"600 K": -164, "900 K": -166}, "undoped_seebeck_coefficient_by_axis_microvolt_per_K": {"a": {"600 K": -276, "900 K": -240}, "c": {"600 K": 676, "900 K": 564}}, "undoped_conductivity_over_relaxation_time_1e18_per_ohm_m_s": {"600 K": 0.0013, "900 K": 0.044}, "undoped_conductivity_over_relaxation_time_by_axis_1e18_per_ohm_m_s": {"a": {"600 K": 0.0017, "900 K": 0.056}, "c": {"600 K": 0.00064, "900 K": 0.021}}, "undoped_carriers_of_each_sign_per_cm3": {"600 K": 1.5e+16, "900 K": 6e+17}, "fermi_level_below_the_valence_band_top_eV": {"300 K": [-0.08, -0.02, 0.06, 0.23], "600 K": [-0.23, -0.11, 0.02, 0.21], "900 K": [-0.4, -0.24, -0.05, 0.18]}, "conductivity_mass_in_electron_masses": {"300 K": [0.63, 0.64, 0.68, 1.0], "600 K": [0.75, 0.76, 0.79, 1.1], "900 K": [0.93, 0.94, 0.97, 1.3]}, "seebeck_mass_in_electron_masses": {"300 K": [1.1, 1.1, 1.2, 1.9], "600 K": [1.3, 1.3, 1.3, 1.6], "900 K": [1.4, 1.4, 1.4, 1.4]}, "highest_power_factor_over_relaxation_time_1e10_W_per_m_K2_s": {"300 K": 8.7, "600 K": 23, "900 K": 33}, "doping_at_that_power_factor_per_cm3": {"300 K": 1e+21, "600 K": 4e+20, "900 K": 5e+20}, "seebeck_coefficient_at_that_power_factor_microvolt_per_K": {"300 K": 55, "600 K": 131, "900 K": 167}, "with_a_coefficient_of_at_least_100_microvolt_per_K": {"highest_power_factor_over_relaxation_time_1e10_W_per_m_K2_s": {"300 K": 7.8}, "doping_at_that_power_factor_per_cm3": {"300 K": 1e+20}, "seebeck_coefficient_at_that_power_factor_microvolt_per_K": {"300 K": 123}}, "gap_of_these_bands_eV": 0.89}, "structure": {"cell": {"a": 7.253, "c": 7.291}, "sites": [["Y", "2c", "1/3", "2/3", 0], ["Si", "2e", 0, 0, 0.1581], ["Te", "6k", 0.3307, 0, 0.2649]], "relaxed_in": "r²SCAN+rVV10", "starting_structure": "a guess, made by putting other elements into another crystal's structure, and relaxing or resizing it with learned potentials"}, "ground_state": {"method": "r²SCAN+rVV10", "program": "dft", "energy_above_hull_meV_per_atom": 7, "magnetic_order": "none"}, "notes_on_the_results": {"notes": ["The undoped crystal's own electrons and holes change the coefficient by 10 μV/K or more up to 10¹⁸ per cm³ at 900 K, and the second set's often at heavier doping and lower temperature too. Those values hang on the gap, and on giving electrons and holes the same relaxation time. r²SCAN usually makes a gap too narrow. HSE06 gives these bands a gap of 1.21 eV.", "The bands have a gap of 0.89 eV, against a gap of 1.14 eV without spin–orbit coupling.", "Within 0.3 eV of their top, the valence bands have maxima at Γ (one valley, shared by 2 bands) and at a point near k = (0.67, −0.33, 0.27) (2 valleys, 0.22 eV lower). Here k is in the reciprocal axes of the conventional cell. Valleys with a barrier of under 15 meV between them count as one.", "The undoped values hang on the gap, and the coefficient above all on the assumption that electrons and holes have the same relaxation time. At 600 K they hold only for a perfect crystal, since a real one's defects can outnumber so few carriers. At 300 K the gap is too wide for the sums to give them.", "The highest power factor is sought among the dopings of 10¹⁷ to 10²¹ per cm³ that give the coefficient the carriers' own sign, and leave the Fermi level within 0.5 eV of the gap. At 300 K it is still rising at one of those limits. At 300 K its coefficient is under 100 μV/K in size, so the carriers' own conduction of heat would leave a poor thermoelectric.", "The remaining notes are on the crystal's structure and ground state.", "The crystal lies 7 meV per atom above another structure of this formula, one from our own calculations in space group P-1."]}, "run_times": {"this_property": ["r²SCAN single point, 2 runs (10 atoms): 10 s (4×4×4 k-mesh) and 14 s (5×5×5 k-mesh) on 4 vCPUs (AMD EPYC).", "r²SCAN single point with band energies, 3 runs (10 atoms, 4×4×4 k-mesh): from 10 s (bands at 14 k-points) to 15 s (bands at 34 k-points) on 4 vCPUs (AMD EPYC), summing to 37 s.", "r²SCAN+SOC single point with band energies, 3 runs (10 atoms, 4×4×4 k-mesh): from 16 s (bands at 19 k-points) to 37 s (bands at 116 k-points) on 16 vCPUs (AMD EPYC), summing to 89 s.", "BoltzTraP2, band interpolation and Boltzmann transport (10 atoms, 9 bands, 189 irreducible k-points): 3 s on 4 vCPUs (Intel Xeon).", "BoltzTraP2, band interpolation and search for valleys (10 atoms, 9 bands, 189 irreducible k-points): 2 s on 4 vCPUs (Intel Xeon).", "Together these used 28 vCPU-minutes."]}}